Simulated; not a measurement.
{"reaction": "ZrF4 + Al(C2H5)3 → Zr(C2H5)F3 + Al(C2H5)2F", "what": "Exchange of ligands in the gas: F on Zr changes places with C2H5 on the Al of Al(C2H5)3.", "about": "One reaction of two uncharged molecules in the gas. The first is a precursor for atomic layer or chemical vapour deposition, a fragment of one or the product of its earlier exchanges, and the other a co-reactant, etchant, by-product or radical that it may meet. Such reactions run where doses overlap, and are only analogues of those on a surface. The reaction was listed by rule, so the same pair may react faster in another way, and its molecules may never have been made. Each is taken as a monomer, though some, such as BH3 and many of Al's, dimerise. Formulas show which atoms are joined, and no multiple bonds.", "method": {"program": "PySCF 2.15.1, in Gaussian basis sets with density fitting. Elements beyond Kr have scalar-relativistic core potentials, and lighter ones no relativity.", "search": "The learned potential OrbMol-v2 searched each molecule's shapes, conformers and spins. It sought the path from random guesses with the bonds half made, and by drawing the free molecules together, and followed each saddle down on both sides. Isomers of one complex are taken to interconvert freely.", "structures": "The lowest few forms of each molecule and the lowest path's saddles were relaxed in ωB97X-D3(BJ), in def2-TZVP with def2-SVP on C and H. So were that path's intermediates, and the reactants' complex and the deepest one where the potential binds them by over 34 kJ/mol, in one whole spin. That functional also gave the harmonic vibrations (by finite differences), the dipoles, the Mayer bond orders and the Hirshfeld charges, whose free atoms are spherical, spin-restricted Hartree–Fock ones.", "energies": "Single points on those structures in def2-TZVPD, with no counterpoise correction. ωB97M-V is the main method, and each molecule has the spin that is lowest in it. Open shells are unrestricted, and so is a singlet saddle, pair's complex or molecule with a partly filled d shell, where ωB97X-D3(BJ) finds that lower. Those states were tested for stability only in that functional, from which the others start. The d⁰ molecules of Cr, Ru and Os were tested too, unless a doubt says otherwise, but are taken as open shells only where all four functionals prefer that by 8 kJ/mol or more, since exact exchange favours it. Other singlet molecules are restricted and untested. r²SCAN has no exact exchange, and usually puts barriers too low. Spin–orbit coupling is left out, but for the levels of free O, OH and halogen atoms, which are from separate first-order PBE0 runs in our DFT code.", "CCSD(T)": "On restricted Hartree–Fock orbitals with a frozen core, in def2-TZVPP, plus MP2's change on going to def2-QZVPP. It isn't extrapolated to a complete basis. Transition metals' outer s and p shells, and the d shells of Ga to Br and In to I, are correlated in these valence bases with no counterpoise correction, which overbinds their saddles and complexes (by up to 26 kJ/mol, or 39%, in a few tests in MP2).", "thermal_terms": "Ideal gases at 1 bar, of rigid rotors with unscaled harmonic vibrations, each in one conformer. The entropy of modes under about 100 cm⁻¹ is damped by Grimme's formula. All the methods share these terms.", "rates": "Transition-state theory from the free reactants over each saddle, with Eckart's tunnelling. That is in series with their meeting, as hard spheres 5 Å across, and with the products' parting, by detailed balance with such a meeting (or for a single product, with its falling apart at kT/h). They're forward rates, in the limit of high pressure, with any complex in a steady state. An error of 10 kJ/mol changes one eightfold at 300 °C. The shared entropies' error can be tenfold too, and isn't in the spread."}, "known_errors": ["Against measurements on small molecules, ωB97M-V missed three of our five marks. Its reaction enthalpies are off by 7 kJ/mol on average (8%) in 27 cases with no transition metal, which passed, and by 20 (24%) in 14 with one, which missed. Its 16 rates of abstraction are off threefold on average, which passed. Its 12 other rates are off twentyfold, and their changes between like cases by 106%, which missed. The worst are its only two of transition metals: Ti(NMe2)4 with NH3 is ten million times too slow, for no known reason, and Fe(CO)4 with H2, which changes spin, 20,000 times too fast. Its 20 activation energies are off by 7 kJ/mol (42%), which missed. In that order CCSD(T), which lacks that Ti case, is off by 6%, 16%, elevenfold, eightfold and 21%. Four more cases have no calculated rate. Nearly all the rates are of silanes and germanes, and none is of Mo, W, Ru, Rh or Ir, nor of an exchange between centres, a silylation, an addition to an oxo or a transfer of O.", "In 47 random cases with a rate, most of them small, a separate search from other random starts gave one over ten times higher in 1 (2%), by 300,000 times, and over ten times lower in 2.", "DFT refines only the potential's lowest saddle for a stage, unless that fails. "], "molecules": {"ZrF4": {"spin": "singlet", "reacting_bonds": ["Zr–F 1.90 Å, order 0.92"], "charges_e": ["Zr +1.06"], "dipole_D": 0.01, "symmetry_number": 12}, "Al(C2H5)3": {"spin": "singlet", "reacting_bonds": ["Al–C 1.96 Å, order 1.03"], "charges_e": ["Al +0.57"], "dipole_D": 0.0, "symmetry_number": 3}, "Zr(C2H5)F3": {"spin": "singlet", "reacting_bonds": ["Zr–C 2.19 Å, order 0.98"], "charges_e": ["Zr +0.93"], "dipole_D": 1.43, "symmetry_number": 1}, "Al(C2H5)2F": {"spin": "singlet", "reacting_bonds": ["Al–F 1.67 Å, order 1.06"], "charges_e": ["Al +0.63"], "dipole_D": 1.93, "symmetry_number": 1}}, "reaction_enthalpy_at_298_K_kJ_mol": {"ωB97M-V": 16.4, "PW6B95-D3(BJ)": 12.7, "PBE0-D3(BJ)": 15.8, "r²SCAN-D4": 15.9, "CCSD(T)": 12.1, "range": "4.3 kJ/mol, 29% of their mean size", "signs": "agree"}, "of_which_zero_point_kJ_mol": -0.9, "reaction_entropy_at_298_K_J_mol_K": 35.2, "ωB97M-V_reaction_free_energy_at_1_bar_kJ_mol": {"100 °C": 3.5, "200 °C": 0.3, "300 °C": -2.9, "400 °C": -6.1}, "paths": [{"whole_spin": "singlet", "tries": 100, "path": "The lowest found. A lower one may exist.", "stages": [{"no_barrier": "On the potential the free reactants can fall together into an intermediate with both the old and the new bonds with no barrier. ωB97X-D3(BJ) single points at 22 places on that approach, from +6 to -127 kJ/mol over those molecules in their lowest spins, show none over 4 kJ/mol, though one between two of them wouldn't show, and that functional and basis tend to bind more than ωB97M-V does."}, {"no_barrier": "On the potential the free products can fall together into an intermediate with both the old and the new bonds with no barrier. ωB97X-D3(BJ) single points at 21 places on that approach, from +4 to -144 kJ/mol over those molecules in their lowest spins, show none over 4 kJ/mol, though one between two of them wouldn't show, and that functional and basis tend to bind more than ωB97M-V does."}], "lowest_complexes_found": [{"what": "the products' complex", "enthalpy_over_the_free_reactants_at_298_K_kJ_mol": {"ωB97M-V": -135.7, "PW6B95-D3(BJ)": -139.9, "PBE0-D3(BJ)": -125.6, "r²SCAN-D4": -137.3, "range": "14.3 kJ/mol, 11% of their mean size", "signs": "agree"}, "entropy_at_298_K_J_mol_K": -167.8, "parting": ["Zr–F 2.15 Å, order 0.38", "Al–C 4.36 Å, order 0.00"], "forming": ["Zr–C 2.18 Å, order 1.03", "Al–F 1.82 Å, order 0.59"], "other_bonds_between_the_two": ["F–Al 1.82 Å, order 0.58"], "charge_on_the_first_reactants_atoms_e": -0.14}, {"what": "an intermediate with both the old and the new bonds", "enthalpy_over_the_free_reactants_at_298_K_kJ_mol": {"ωB97M-V": -99.3, "PW6B95-D3(BJ)": -106.0, "PBE0-D3(BJ)": -94.8, "r²SCAN-D4": -101.6, "range": "11.2 kJ/mol, 11% of their mean size", "signs": "agree"}, "entropy_at_298_K_J_mol_K": -185.2, "parting": ["Zr–F 2.19 Å, order 0.34", "Al–C 2.03 Å, order 0.73"], "forming": ["Zr–C 2.60 Å, order 0.35", "Al–F 1.80 Å, order 0.67"], "other_bonds_between_the_two": ["Zr–Al 2.70 Å, order 0.16", "Zr–C 2.61 Å, order 0.33"], "charge_on_the_first_reactants_atoms_e": -0.21}]}], "rates": {"no_saddle": "The methods enter only by the reaction's free energy, so their agreement says nothing of the rate's error.", "°C": [100, 200, 300, 400], "log10_rate_constant_cm3_per_molecule_and_s": {"ωB97M-V": [-10.2, -9.8, -9.7, -9.6], "PW6B95-D3(BJ)": [-9.9, -9.7, -9.6, -9.5], "PBE0-D3(BJ)": [-10.1, -9.8, -9.6, -9.6], "r²SCAN-D4": [-10.1, -9.8, -9.6, -9.6], "CCSD(T)": [-9.8, -9.7, -9.6, -9.5], "range": [0.4, 0.1, 0.1, 0.1]}, "ωB97M-V_log10_chance_per_collision": [-0.6, -0.3, -0.2, -0.1], "ωB97M-V_limited_at_300_°C_by": "the reactants' meeting, so this is only a ceiling, and the need to line up can make the real rate far lower"}, "doubts": ["Some of these results are doubtful; see the notes after them."], "notes_on_the_results": {"doubts": ["At 100 °C and 1 bar a complex's free energy in ωB97M-V is 72 kJ/mol under both the free reactants' and the products'. So once collisions have cooled it the pair can be held there, and the products may come far more slowly than this rate, which counts only free reactants."]}, "run_times": ["search over shapes, conformers and spins, with the learned potential OrbMol-v2, 4 runs (5 to 22 atoms): 18 to 98 s each on 4 vCPUs (AMD EPYC, Intel Xeon).", "ωB97X-D3(BJ) relaxations and vibrations, and single points in four functionals, in PySCF, 4 runs (5 to 22 atoms): 78 to 856 s each on 8 vCPUs (AMD EPYC, Intel Xeon).", "search for a reaction's path, with the learned potential OrbMol-v2 (27 atoms): 1,107 s on 16 vCPUs (AMD EPYC).", "ωB97X-D3(BJ) single points along a path, in PySCF, 2 runs (27 atoms): 512 to 622 s each on 16 vCPUs (AMD EPYC).", "ωB97X-D3(BJ) relaxation of a complex, its vibrations, and single points in four functionals, in PySCF, 3 runs (27 atoms): 3,061 to 6,472 s each on 16 vCPUs (AMD EPYC, Intel Xeon).", "CCSD(T) in a triple-zeta basis, and MP2 in that and a quadruple-zeta one, in PySCF (5 atoms): 151 s on 8 vCPUs (AMD EPYC).", "CCSD(T) in a triple-zeta basis, and MP2 in that and a quadruple-zeta one, in PySCF (22 atoms): 1,993 s on 32 vCPUs (AMD EPYC).", "CCSD(T) in a triple-zeta basis, and MP2 in that and a quadruple-zeta one, in PySCF, 2 runs (11 to 16 atoms): 998 to 1,202 s each on 16 vCPUs (AMD EPYC)."]}